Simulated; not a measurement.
{"formula": "CuAlGeS4", "space_group": "I-4", "property": "Raman spectrum", "method": {"name": "harmonic modes at Γ, from force constants, Born charges and Raman tensors by perturbation theory in r²SCAN, with Placzek's formula for a powder's areas at 532 nm and 300 K, off resonance", "program": "The DFT code, with our own scripts for the modes, their symmetries and their areas", "known_error": "In our tests on 40 insulators, half of 110 measured Raman lines were met within 1.4%, and nine in ten within 7%; the line of largest area was the one that is measured strongest in 8 of 10 crystals (whose spectra we took from memory), and no efficiency was set against a measured one."}, "notes": ["Strongest means of largest area. Widths aren't calculated, and a narrow line may stand taller.", "Only a few kinds of bond are examined in naming a mode's motion, so it may also stretch others.", "Copper's filled 3d levels lie too high in r²SCAN, which often makes the gap far too narrow, so the electrons' response may be several times too large.", "Stability away from Γ wasn't calculated.", "The remaining notes are on the crystal's structure and ground state.", "r²SCAN puts Cu's and Ag's filled d levels too high, so such a compound's gap is typically 0.6 to 1.1 eV too narrow, and can close."], "caution": "Some of these results are doubtful; see the notes after them.", "values": {"lines_allowed_by_symmetry": 13, "strongest_line_cm-1": 315, "strongest_line_percent_of_area": 39, "strongest_line_efficiency_1e-9_per_cm_per_sr": 4900, "total_efficiency_1e-9_per_cm_per_sr": 13000, "lines": [{"frequency_cm-1": 103, "symmetry": "E", "area_percent_of_strongest": 5, "kinetic_energy_and_motion": "Cu 54%, S 35%"}, {"frequency_cm-1": 106, "symmetry": "B", "area_percent_of_strongest": 4, "kinetic_energy_and_motion": "Cu 63%, Ge 25%"}, {"frequency_cm-1": 164, "symmetry": "E", "area_percent_of_strongest": 16, "kinetic_energy_and_motion": "Ge 40%, S 40%"}, {"frequency_cm-1": 214, "symmetry": "B", "area_percent_of_strongest": 7, "kinetic_energy_and_motion": "S 74%, Al 21%"}, {"frequency_cm-1": 230, "symmetry": "A", "area_percent_of_strongest": 11, "kinetic_energy_and_motion": "S 100%"}, {"frequency_cm-1": 235, "symmetry": "E", "area_percent_of_strongest": 11, "kinetic_energy_and_motion": "S 72%, Cu 18%"}, {"frequency_cm-1": 246, "symmetry": "B", "area_percent_of_strongest": 40, "kinetic_energy_and_motion": "S 55%, Ge 22%"}, {"frequency_cm-1": 315, "symmetry": "A", "area_percent_of_strongest": 100, "kinetic_energy_and_motion": "S 100%"}, {"frequency_cm-1": 368, "symmetry": "E", "area_percent_of_strongest": 6, "kinetic_energy_and_motion": "S 69%, Ge 30%; stretches Ge–S"}, {"frequency_cm-1": 371, "symmetry": "A", "area_percent_of_strongest": 48, "kinetic_energy_and_motion": "S 100%"}, {"frequency_cm-1": 384, "symmetry": "B", "area_percent_of_strongest": 9, "kinetic_energy_and_motion": "S 71%, Ge 28%; stretches Ge–S"}, {"frequency_cm-1": 413, "symmetry": "B", "area_percent_of_strongest": "<1", "kinetic_energy_and_motion": "Al 54%, S 46%; stretches Al–S"}, {"frequency_cm-1": 444, "symmetry": "E", "area_percent_of_strongest": 2, "kinetic_energy_and_motion": "Al 59%, S 40%; stretches Al–S"}], "optical_modes_by_where_symmetry_allows_them": {"Raman": "3A", "Raman and infrared": "5B + 5E"}, "mean_electronic_permittivity": 6.53}, "structure": {"cell": {"a": 5.255, "c": 10.185}, "sites": [["Cu", "2a", 0, 0, 0], ["Al", "2c", 0, 0.5, 0.25], ["Ge", "2b", 0, 0, 0.5], ["S", "8g", 0.2391, 0.2496, 0.6287]], "relaxed_in": "r²SCAN", "starting_structure": "a guess, made by putting other elements into another crystal's structure, and relaxing or resizing it with learned potentials"}, "ground_state": {"method": "r²SCAN", "program": "dft", "energy_above_hull_meV_per_atom": 3, "magnetic_order": "none"}, "notes_on_the_results": {"notes": ["In the vibration at 315 cm⁻¹, with the largest move of an atom taken as 0.1 Å, the first-order changes of length include +0.06 Å for Ge–S (2.24 Å long), +0.04 Å for Al–S (2.26 Å long) and −0.08 Å for Cu–S (2.31 Å long).", "With a least direct gap of only 2.11 eV in r²SCAN, the Raman strengths are rough, and in our test a gap of 1.2 eV gave ZnO the wrong strongest line. They grow fast as a gap narrows, so any error in the gap shows in them, and a laser of 2.33 eV that is near the real gap, or above it, gives other strengths, by resonance.", "Polar modes are given at their transverse frequencies, with only the Raman area that is scattered within about 15 cm⁻¹ of those. Their longitudinal and oblique waves scatter at other frequencies, up to 468 cm⁻¹, and are left out of the lines, the total and the shares."]}, "run_times": {"this_property": ["r²SCAN DFPT Γ-point phonons, permittivity and Born charges with their ground state (7 atoms, 5×5×5 k-mesh, 7×7×7 k-mesh for the density and further k-points of its own for the field's response): 27 s on 16 vCPUs (AMD EPYC).", "r²SCAN DFPT Raman tensors and χ⁽²⁾ with their ground state (7 atoms, 5×5×5 k-mesh, 9×9×9 k-mesh for the density and further k-points of its own for the field's response): 84 s on 16 vCPUs (AMD EPYC).", "Together these used 30 vCPU-minutes."]}}